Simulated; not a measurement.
{"series": "Adsorption of NH2 on NHx-ended nitrides, beyond DFT", "what_changes": "the nitride", "about": "These values are gathered from the members' own records, and the series may have further members that aren't given here. A pair of members is compared in the methods that have both. The methods disagree on it if two put it in opposite orders, each by more than any stated margin, and it's otherwise too close to tell if one is within that margin. Signs are counted likewise. A percentage is null where the mean size is within the margin. Agreement between methods doesn't show that they're right.", "quantities": [{"quantity": "adsorption energy, in eV", "methods_and_checks": ["Plane-wave PAW DFT, with one adsorbate in a periodic slab's cell. A learned potential proposed the poses, r²SCAN+rVV10 relaxed the best, and the other functionals took its lowest structure, which they relaxed again on metals and left as it was elsewhere, so another form may be lower in them. Each value is for the lowest structure found in which the adsorbate stays whole, counted from the clean slab and the free adsorbate, and is negative for binding. A member that reacted in every start, or in effect in its lowest structure, is missing. Reactions weren't searched for and no barrier was calculated, so a member with no remark on a lower product may be only metastable too. Members can also differ in their cell, as each one's coverage shows, and unlike surfaces in their slab's thickness and in how fully they're ended. The methods beyond DFT are single points on r²SCAN+rVV10's structures. The RPA takes the whole slab and PBEsol's orbitals, and rSE adds renormalised single excitations. A CCSD(T)-corrected value is RPA+rSE's on the slab, or failing that r²SCAN+rVV10's, plus CCSD(T)'s difference from it on a capped cluster."], "members": [{"member": "TiN(111), with a full layer of NH in the places of the next N", "note": "1.1 per nm²; N bonded to the surface's Ti at 1.92 Å, with 3 Ti–N bonds of the slab opened; the search also met a lower product of a reaction, at -2.29 eV in r²SCAN+rVV10; in r²SCAN+rVV10 its class is unchecked against measurements; in RPA its class is unchecked against measurements", "RPA": -1.4, "r²SCAN+rVV10": -1.74, "rev-vdW-DF2": -1.71, "vdW-DF2": -2.22, "RPBE": -1.64}, {"member": "θ-TaN(0001), with a full layer of NH in the places of the next N", "note": "1.1 per nm²; N bonded to the surface's N at 1.42 Å, hydrogen-bonded, with 1 N–H bond of the slab opened; the search also met a lower product of a reaction, at -1.83 eV in r²SCAN+rVV10; in r²SCAN+rVV10 its class is unchecked against measurements; its own record has a doubt; in RPA its class is unchecked against measurements", "RPA": -0.9, "r²SCAN+rVV10": -1.03, "rev-vdW-DF2": -1.15, "vdW-DF2": -0.5, "RPBE": -0.48}], "agreement": {"margin": 0.05, "all methods": {"on_each_member's_sign": {"agree": 2, "disagree": 0}, "on_each_pair's_order": {"agree": 1, "disagree": 0}}, "r²SCAN+rVV10 against RPA": {"on_each_member's_sign": {"agree": 2, "disagree": 0}, "on_each_pair's_order": {"agree": 1, "disagree": 0}, "mean_difference": -0.235, "mean_absolute_difference_as_percent_of_the_mean_size": 20.4, "mean_absolute_difference_in_changes_between_members_as_percent_of_their_mean_size": 42.0}, "rev-vdW-DF2 against RPA": {"on_each_member's_sign": {"agree": 2, "disagree": 0}, "on_each_pair's_order": {"agree": 1, "disagree": 0}, "mean_difference": -0.28, "mean_absolute_difference_as_percent_of_the_mean_size": 24.3, "mean_absolute_difference_in_changes_between_members_as_percent_of_their_mean_size": 12.0}, "vdW-DF2 against RPA": {"on_each_member's_sign": {"agree": 2, "disagree": 0}, "on_each_pair's_order": {"agree": 1, "disagree": 0}, "mean_difference": -0.21, "mean_absolute_difference_as_percent_of_the_mean_size": 53.0, "mean_absolute_difference_in_changes_between_members_as_percent_of_their_mean_size": 244.0}, "RPBE against RPA": {"on_each_member's_sign": {"agree": 2, "disagree": 0}, "on_each_pair's_order": {"agree": 1, "disagree": 0}, "mean_difference": 0.09, "mean_absolute_difference_as_percent_of_the_mean_size": 28.7, "mean_absolute_difference_in_changes_between_members_as_percent_of_their_mean_size": 132.0}}}]}